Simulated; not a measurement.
{"formula": "Ti2V2Zn", "space_group": "I4/mmm", "property": "altermagnetism and spin splitting", "method": {"name": "r²SCAN", "program": "dft", "known_error": "Its classing of a given order agreed with a second analysis for all 137 antiferromagnets in our tests, so it is as sure as the calculated order and structure."}, "notes": ["In the calculated order, spins are opposed in half of the V–V pairs at 2.60 Å and in all at 3.11 Å. The real crystal's pattern can be another.", "The remaining notes are on the crystal's structure and ground state.", "r²SCAN can give a metal moments that are too large, or that the real one lacks, and can choose the wrong order."], "caution": "The crystal's structure or ground state is in some doubt; see the notes after the results.", "values": {"is_altermagnet": false, "largest_spin_moment_within_a_sphere_μB": 1.12}, "structure": {"cell": {"a": 3.115, "c": 15.575}, "sites": [["Ti", "4e", 0, 0, 0.3959], ["V", "4e", 0, 0, 0.2054], ["Zn", "2a", 0, 0, 0]], "relaxed_in": "r²SCAN", "starting_structure": "a guess, made by putting other elements into another crystal's structure, and relaxing or resizing it with learned potentials"}, "ground_state": {"method": "r²SCAN", "program": "dft", "energy_above_hull_meV_per_atom": 13, "magnetic_order": "antiferromagnetic"}, "notes_on_the_results": {"notes": ["It isn't an altermagnet, since a translation takes one spin's atoms to the other's, which makes the two spins' bands the same at every k-point. None of the orders that were searched is one.", "The remaining notes are on the crystal's structure and ground state.", "In its magnetic order, a distortion strains the crystal by up to 1.2%, which is averaged out in the structure that is given."]}}